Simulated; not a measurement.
{"film": "amorphous In–Ga–Zn oxide (In:Ga:Zn = 3:1:1)", "defect": "an added O₂ molecule", "series": "O₂ molecules in amorphous In–Ga–Zn oxide (In:Ga:Zn = 3:1:1), from site to site", "method": "Plane-wave PAW DFT in our DFT code, at the one k-point (¼, ¼, ¼) and at the film's own fixed lattice. r²SCAN found the structures, with the middle of a smooth cutoff at 330 eV in the searches and then at 540 eV. HSE06, DD-PBE0 and HISS are single points at those structures, at 510 eV. DD-PBE0 has 1/ε∞ = 0.26 of exact exchange, by the film's calculated ε∞, and HISS is a double range-separated hybrid. An even number of electrons was relaxed without spin, and then tested for a lower magnetic state in r²SCAN, but not in the hybrids. \"HSE06, relaxed\" is no single point, but has each structure converged again in HSE06. At each charge DFT relaxed starting structures about the site. Where a first round of those gave a form of the wanted sort, with an even number of electrons, a learned potential proposed more. The lowest form of that sort was taken, which needn't be the lowest in the cell. Where hops were searched, it then settled, step by step, into any lower minimum that it reaches with its charge kept, either over less than 0.2 eV or, if that minimum is no hop away, by a way no higher than its lowest hop. The film wasn't annealed about it. The two added O stay bonded: as a molecule at 0, a superoxide at −1 and a peroxide at −2. Unlike other even forms, the molecule was relaxed with spin, as a triplet, and has to keep at least 1.4 of its spin of 2 on its own atoms. Two separate added O may lie lower, and so may the charge −4, as two oxide ions. The first starts lay within about 3.5 Å of the chosen O, and were followed wherever they relaxed to. No dispersion correction was added, which would lower a molecule's energy in the film. Its turning and rattling are treated as harmonic vibrations, which is crude in a wide void. A hop moves the defect by over 1.5 Å, or changes which anions are bonded to each other. It keeps its charge all the way, and in r²SCAN has a barrier back of at least 0.15 eV. Ways on which the charge leaves for a band weren't aimed at, and don't count. A hop may only cross the void that it's in, and leaving that can take several times as much, so the lowest doesn't show how mobile it is. It starts beside its cell's widest void, so the barriers to leaving that are probably higher than those between narrower places. Only the triplet's moves to other voids were aimed at, and at most sites only to those in which the molecule has at least 1.6 of its spin. That shuts out narrow voids, and any where it shares its spin with the film's O. A way counts if it keeps 1.4 at every minimum, though it may have less at a saddle. Splitting, or bonding to the film's O as a singlet, may be easier. A hop's barrier is r²SCAN's highest saddle over the start, with no zero-point energy or correction for images. Where it has several, those within 0.1 eV of that one were tested too, and some lower ones, as where its prefactor is large. Its rate adds the waiting time over any of them that lengthens the wait by a quarter or more in some method. An untested one may still be the slowest. A rate is along that one way, and counts no time in any minimum but the start. A hop's end may fall further. A single hop may be undone, so these aren't the activation energies of diffusion. Climbing-image nudged elastic bands (NEBs) ran towards the likeliest neighbouring minima. A saddle was sought at each hump, and any that converged was relaxed down both sides, until saddles, or NEBs with no hump, joined the two ends, or a few rounds had run. The lowest hops found are given, with each sort of end in turn. Rates are from harmonic transition-state theory with quantum modes and no thermal expansion, times Skodje and Truhlar's tunnelling factor for a parabolic barrier. A prefactor is one saddle's rate divided by exp(−barrier/kT), so it includes the zero-point energy, which the barrier leaves out. Every method's rate has r²SCAN's prefactor, in which any other mode within 15 cm⁻¹ of zero counts as 15. The modes are the whole cell's, at the lower cutoff. Structures and charges are r²SCAN's. A way that was still unjoined after a few rounds of NEBs was dropped, unless those put it under every joined hop, in which case more were run. In, Ga and Zn count as bonded to O, F or N within 2.65, 2.35 and 2.5 Å, and to Cl within 0.35 more. Two anions are bonded within 2.1 Å, or 2.3 with Cl. A metal's count of O leaves out an added O₂. Its bond to O is broken or made if it passes that length by 0.15 Å on both sides.", "film's_making": "The film is modelled by 8 cubic, periodic and stoichiometric cells of 168 atoms, with no surface and no hydrogen of their own. A learned potential cooled each from a melt, at 10 K/ps from 1,900 to 700 K, at no pressure. r²SCAN relaxed the cells to zero pressure, though a cube keeps a shear stress of about 1 GPa, and aged them: it put a vacancy (neutral, and +2) or a proton at each O, or a hydride beside each metal atom, relaxed, undid that and relaxed again, and kept any form that was over 0.04 eV lower with no O–O or metal–metal bond. A wider search can still find lower ones. A sputtered or ALD film isn't made so, and its structure may differ.", "known_errors": "At 14 sites of seven such defects in two compositions, r²SCAN's search was repeated with about twice the starts and paths. Two, of F and Cl in an O's place, found lower starts and hadn't ended. Of the others' 14 lowest barriers, eight stayed within 0.05 eV, and six fell, by 3 to 23%, so a lower hop is often missed. Converged again in cells four times as large, in r²SCAN at the lower cutoff, 13 barriers moved by 0.06 eV (root mean square; 4% of their mean), and one of them by about 20%. Another, which moves 26 atoms, didn't converge there. At the same structures, 94 r²SCAN barriers, none of them O₂'s, differed in VASP by 0.05 eV (root mean square; 4% of their mean), and the oxide ion's by 9%. Against the RPA at the same structures, 131 barriers of F, Cl, N₂ and the oxide ion differed by 8% in r²SCAN, 4% in HSE06, 5% in DD-PBE0 and 14% in HISS (root mean squares, over their mean of 1.3 eV). These defects' prefactors weren't tested, and nor was the harmonic approximation.", "lab_check": "We know of no measured barrier or rate that is surely this defect's, so these values are unchecked.", "cell": {"atoms": "In42 Ga14 Zn14 O98", "side_Å": 13.0, "film's_density_g/cm³": 6.27}, "site": "cell 3, site 85, an O that was chosen beside its cell's widest void", "charges": [{"charge": "0", "start": {"it_is": "a triplet O₂ molecule", "bonds": ["O–O at 1.209 Å"], "its_anions": [{"atom": "O", "its_metals_(and_how_many_O_each_has)": "none", "Bader_charge_e": -0.05, "spin": 0.95}, {"atom": "O", "its_metals_(and_how_many_O_each_has)": "none", "Bader_charge_e": -0.06, "spin": 0.91}]}, "other_charges'_lowest_forms,_with_electrons_at_the_conduction_edge": {"−1": {"away_Å": 1.5, "over_this_start,_with_that_move_but_no_barrier_eV": {"r²SCAN": 0.22, "HSE06": 0.19, "DD-PBE0": -0.16, "HISS": -0.2, "HSE06, relaxed": 0.14}}, "−2": {"away_Å": 1.6, "over_this_start,_with_that_move_but_no_barrier_eV": {"r²SCAN": 0.16, "HSE06": 0.01, "DD-PBE0": -0.67, "HISS": -0.8, "HSE06, relaxed": -0.05}}}, "search": "12 relaxations at neighbouring places, 6 NEBs and 5 saddles, some of which may be the same", "hops": "None with a converged saddle, and its charge and spin kept all the way, was found within about 3.5 eV, which doesn't show that there is none.", "notes": ["In DD-PBE0, HISS and relaxed HSE06, another charge's lowest form lies under this one, so it may sooner change its charge in a film that has free electrons. Doing so in place may take more."]}], "note_on_the_runs": "A run of rough relaxations has up to four, with the time of all and the steps of the longest.", "run_times": ["rough r²SCAN relaxations of a search, in our DFT code, 3 runs (170 atoms): 1,185 to 4,782 s each on 8 vCPUs (Intel Xeon).", "rough r²SCAN bands, with their saddles and descents, in our DFT code, 6 runs (170 atoms): 408 to 16,150 s each on 8 vCPUs (AMD EPYC, Intel Xeon)."]}